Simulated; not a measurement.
{"material": "R-3 ZnGeO₃(0001) on Fm-3m PbS(111)", "family": "junctions of semiconductors and insulators", "design": {"substrate": "PbS", "film": "ZnGeO3", "fit": 1}, "method": "One abrupt interface between two stoichiometric slabs in vacuum, at 0 K, with the film strained to the substrate. Indices are on the axes of each space group's standard setting. Each crystal was relaxed beforehand in r²SCAN+rVV10 in VASP. The learned potential PET-MAD ranked its faces and endings, and with D3 chose the arrangement, and but for magnetic metals and some other magnets set the film's thinning and inner displacements and each slab's far face, which DFT holds as they are. r²SCAN+rVV10 in our DFT code (PAW, 480 eV, dipole correction) relaxed up to 6 Å on each side of the interface, and the same atoms of each slab alone, for up to three pairs of endings. The values are those of the pair with the highest work of separation less the cost of its two cuts, which is the potential's less what the bare slabs gain in DFT. Band edges are those of the unstrained bulk crystals in HSE06, plus any spin–orbit shift, lined up by the atoms' potentials in each slab's middle, and followed to the interface along any field there. The spin–orbit shifts of PbS are HSE06's own, on that build. They're how far the whole zone's edges move, against the mean potential, when the coupling is turned on. The spin–orbit shifts of ZnGeO₃ are from r²SCAN in VASP.", "check_against_measurements": {"summary": "The valence offsets were compared with published measurements on 103 pairs, whatever face was measured, and the conduction offsets on 40, many of them derived from measured gaps. They were 0.91 and 0.93 eV off (root mean square). Half of the valence offsets were within 0.38 eV, but 19 missed by over 1 eV, and the worst by 3.9 eV. Sorted afterwards, those with a face that is said to be made neutral by a partly filled plane, or with a warning of a field, did no better than predicting no change, and those with a gap of over 6 eV were about 1.2 eV off. The work and the dipole are unchecked. About a fifth of the library was added after this comparison: most of its magnets, ordered alloys and semimetals, every crystal of over 24 atoms, and those with Pr, Nd or a noble gas.", "properties": {"valence offset": {"bar": "missed, with a mean error in a change of 0.92 eV, against a bar of 0.35 and 1.76 for predicting no change", "least_change_taken_as_resolved": "0.95 eV"}, "conduction offset": {"bar": "missed, with a mean error in a change of 0.70 eV, against a bar of 0.35 and 1.42 for predicting no change", "least_change_taken_as_resolved": "0.95 eV"}}}, "known_limit": "Our DFT code often warns that a k-mesh, which is shifted off Γ, lacks the crystal's symmetry. For 107 bulk crystals with that warning, the HSE06 gaps were within 0.1 eV of VASP's. Its effect on the slabs is untested.", "warnings": ["Nothing tests how far the two crystals would react in time, or whether this interface could be grown. Other faces, endings or oxygen contents can give very different values."], "caution": "Some of these results are doubtful; see the notes after them.", "substrate": {"formula": "PbS", "space_group": "Fm-3m", "lattice_lengths_A": [5.944, 5.944, 5.944], "face": "(111)", "cells_in_the_ending": 2, "outer_planes_before_relaxing": "Pb, S₂ at 1.7 Å", "on_the_relaxed_bare_face": "each element's outermost atom lies at a depth of 0.0 Å for Pb and 1.3 Å for S", "hse06_gap_eV": 0.3, "r2scan_rvv10_gap_without_spin_orbit_coupling_eV": 0.59, "spin_orbit_coupling_included": true, "bare_ionisation_energy_eV": 4.01, "bare_electron_affinity_eV": 3.71}, "film": {"formula": "ZnGeO3", "space_group": "R-3", "lattice_lengths_A": [4.965, 4.965, 13.788], "face": "(0001)", "cells_in_the_ending": 1, "outer_planes_before_relaxing": "Zn, O₃ at 0.8 Å, Ge₂ at 1.8 Å, O₃ at 2.9 Å", "on_the_relaxed_bare_face": "each element's outermost atom lies at a depth of 0.0 Å for Zn, 0.3 Å for O and 1.3 Å for Ge", "note": "The lattice lengths are the unstrained crystal's, and the bare levels the strained film's.", "hse06_gap_eV": 4.44, "r2scan_rvv10_gap_without_spin_orbit_coupling_eV": 3.2, "spin_orbit_coupling_included": true, "bare_ionisation_energy_eV": 7.41, "bare_electron_affinity_eV": 2.97}, "fit": "3 cells of ZnGeO₃(0001) on 4 of PbS(111), with [01-10] along [01-1], in 61.2 Å² and 176 atoms; the film is strained by −2.2% and −2.2% in the plane and +1.8% along its normal", "values": {"valence_offset_eV": -3.2, "conduction_offset_eV": 0.94, "work_of_separation_J_per_m2": 0.54, "shortest_distance_across_A": 2.33, "interface_dipole_eV": 0.2, "alignment": "straddling (type I), with the lower conduction edge in PbS and the higher valence edge in PbS"}, "standard_errors": {}, "definitions": {"valence_offset_eV": "The film's valence edge less the substrate's.", "conduction_offset_eV": "The film's conduction edge less the substrate's.", "work_of_separation_J_per_m2": "The energy to part the interface into two relaxed slabs, with the film still strained.", "shortest_distance_across_A": "The shortest distance between an atom of the substrate and one of the film.", "interface_dipole_eV": "How far joining raises the film's levels against the substrate's, from where a common vacuum level puts them."}, "search": ["the learned potential PET-MAD, with D3's dispersion, relaxed 32 placings, and has a work of separation of 0.56 J/m² for this one", "PbS(111) is made neutral by a partly filled outer plane, and ends, before relaxing and in 2 cells of its face, in Pb, S₂ at 1.7 Å", "ZnGeO₃ ends, before relaxing and in one cell of its face, in Zn, O₃ at 0.8 Å, Ge₂ at 1.8 Å, O₃ at 2.9 Å"], "other_endings": [], "bonding": "shortest distance across 2.33 Å (Zn–S, the film's atom first); contacts within 1.17 times their covalent radii and 0.7 Å of both atoms' shortest: Zn–S 1.6 per nm² at 2.33 Å, Zn–Pb 3.3 per nm² at 3.02–3.06 Å", "structure": {"cell_A": [[4.203, 7.28, 0.0], [-8.407, 0.0, 0.0], [0.0, 0.0, 56.0]], "symbols": "Pb S S Pb Pb S S Pb Pb S S Pb Pb S S Pb Pb S S Pb Pb S S Pb Pb S S Pb Pb S S Pb Pb S S Pb Pb S S Pb Pb S S Pb Pb S S Pb Pb S S Pb Pb S S Pb Zn O O O Ge Ge O O O Zn Zn O O O Ge Ge O O O Zn Zn O O O Ge Ge O O O Zn Zn O O O Ge Ge O O O Zn Zn O O O Ge Ge O O O Zn Zn O O O Ge Ge O O O Zn Zn O O O Ge Ge O O O Zn Zn O O O Ge Ge O O O Zn Zn O O O Ge Ge O O O Zn Zn O O O Ge Ge O O O Zn Zn O O O Ge Ge O O O Zn Zn O O O Ge Ge O O O Zn", "substrate_atoms": 56, "positions_from_the_learned_potential_A": [[-2.1, 6.24, 6.79], [-4.2, 5.03, 8.1], [-2.11, 1.09, 8.31], [-4.21, 0.05, 9.94], [-2.1, 3.64, 9.95], [-2.1, 5.99, 11.71], [-4.2, 2.51, 11.62], [-2.1, 1.21, 13.4], [-4.2, 4.85, 13.4], [-4.2, 0.0, 15.11], [-2.1, 3.64, 15.11], [-4.2, 2.43, 16.83], [-2.1, 6.07, 16.83], [-2.1, 1.21, 18.54], [-4.2, 4.85, 18.54], [-2.1, 3.64, 20.26], [0.0, 0.0, 20.26], [-4.2, 2.43, 21.98], [-2.1, 6.07, 21.98], [-4.2, 4.85, 23.69], [-2.1, 1.21, 23.69], [-2.06, 3.65, 25.29], [-4.21, 7.25, 25.34], [-2.07, 6.12, 27.2], [-4.21, 2.35, 27.19], [-4.25, 4.85, 29.56], [-2.17, 1.25, 28.7], [-1.98, 3.48, 30.29], [2.11, 6.24, 6.79], [0.0, 5.03, 8.1], [-6.31, 1.09, 8.31], [-0.0, 0.05, 9.94], [-6.3, 3.64, 9.95], [2.1, 5.99, 11.71], [0.0, 2.51, 11.62], [-6.3, 1.21, 13.4], [0.0, 4.85, 13.4], [0.0, 0.0, 15.11], [2.1, 3.64, 15.11], [-0.0, 2.43, 16.83], [2.1, 6.07, 16.83], [-6.3, 1.21, 18.54], [0.0, 4.85, 18.54], [2.1, 3.64, 20.26], [-4.2, 0.0, 20.26], [-0.0, 2.43, 21.98], [2.1, 6.07, 21.98], [-0.0, 4.85, 23.69], [-6.3, 1.21, 23.69], [2.07, 3.67, 25.29], [-0.0, 7.26, 25.58], [2.08, 6.13, 27.23], [-0.0, 2.37, 27.08], [-0.01, 4.81, 28.73], [-6.22, 1.2, 28.72], [1.94, 3.39, 30.32], [-4.29, 0.38, 49.21], [-5.89, 1.27, 48.87], [-2.72, 6.17, 48.87], [-0.06, 0.98, 48.87], [-5.69, 2.81, 47.89], [-7.09, 0.38, 47.74], [-6.94, 1.96, 46.73], [-5.8, 4.31, 46.73], [-4.33, 2.15, 46.73], [-4.29, 0.38, 45.85], [-5.69, 2.81, 45.03], [-3.07, 6.08, 44.18], [0.03, 1.33, 44.18], [-5.63, 1.02, 44.18], [-7.09, 0.38, 43.25], [-4.29, 0.38, 42.97], [-4.12, 6.82, 42.04], [-7.21, 1.86, 42.04], [-1.55, 7.02, 42.04], [-5.69, 2.81, 41.2], [-7.09, 0.38, 40.34], [-4.47, 3.65, 39.5], [-5.58, 1.33, 39.5], [1.37, 3.45, 39.5], [-0.09, 2.81, 38.57], [-5.69, 2.81, 38.29], [-5.52, 4.4, 37.36], [-4.41, 1.86, 37.36], [-7.15, 2.17, 37.36], [-7.09, 0.38, 36.54], [-4.29, 0.37, 35.7], [-5.85, 1.22, 34.79], [-2.77, 6.17, 34.83], [-0.06, 1.08, 34.76], [-5.68, 2.81, 33.83], [-7.1, 0.35, 33.65], [-6.87, 1.91, 32.64], [-5.8, 4.33, 32.7], [-4.33, 2.21, 32.63], [-0.1, 2.76, 32.63], [-0.09, 2.81, 49.21], [-1.68, 3.7, 48.87], [-2.72, 1.32, 48.87], [-4.26, 3.4, 48.87], [-1.49, 5.23, 47.89], [-2.89, 2.81, 47.74], [-2.74, 4.39, 46.73], [-1.6, 6.74, 46.73], [-0.13, 4.58, 46.73], [-0.09, 2.81, 45.85], [-1.49, 5.24, 45.03], [-3.07, 1.22, 44.18], [-4.18, 3.76, 44.18], [-1.43, 3.45, 44.18], [-2.89, 2.81, 43.25], [-0.09, 2.81, 42.97], [-4.12, 1.97, 42.04], [-3.01, 4.29, 42.04], [-1.55, 2.17, 42.04], [-1.49, 5.24, 41.2], [-2.89, 2.81, 40.34], [-0.27, 6.08, 39.5], [-1.37, 3.76, 39.5], [-2.83, 5.88, 39.5], [-4.29, 5.24, 38.57], [-1.49, 5.24, 38.29], [-1.31, 6.82, 37.36], [-0.2, 4.29, 37.36], [-2.95, 4.59, 37.36], [-2.9, 2.81, 36.56], [-0.09, 2.81, 35.74], [-1.63, 3.64, 34.78], [-2.79, 1.29, 34.79], [-4.25, 3.44, 34.84], [-1.5, 5.24, 33.81], [-2.92, 2.81, 33.68], [-2.76, 4.37, 32.7], [-1.66, 6.72, 32.65], [-0.11, 4.62, 32.65], [-4.29, 5.32, 31.87], [-4.29, 5.23, 49.21], [2.52, 6.12, 48.87], [1.48, 3.74, 48.87], [-0.06, 5.83, 48.87], [-1.49, 0.38, 47.89], [1.31, 5.23, 47.74], [1.47, 6.81, 46.73], [-1.6, 1.88, 46.73], [-4.33, 7.0, 46.73], [-4.29, 5.23, 45.85], [-1.49, 0.38, 45.03], [1.14, 3.65, 44.18], [0.03, 6.18, 44.18], [2.77, 5.88, 44.18], [1.31, 5.24, 43.25], [-4.29, 5.24, 42.97], [0.09, 4.4, 42.04], [1.2, 6.72, 42.04], [-5.75, 4.59, 42.04], [-1.49, 0.38, 41.2], [1.31, 5.24, 40.34], [-0.27, 1.22, 39.5], [2.83, 6.18, 39.5], [-2.83, 1.02, 39.5], [-4.29, 0.38, 38.57], [-1.49, 0.38, 38.29], [-1.31, 1.97, 37.36], [-4.41, 6.72, 37.36], [1.25, 7.02, 37.36], [1.32, 5.24, 36.54], [-4.3, 5.24, 35.68], [2.54, 6.09, 34.83], [1.41, 3.71, 34.78], [-0.05, 5.88, 34.8], [-1.5, 0.36, 33.79], [1.32, 5.24, 33.66], [1.49, 6.76, 32.65], [-1.71, 1.87, 32.63], [-4.32, 7.04, 32.69], [-4.3, 0.37, 32.23]], "relaxed_positions_A": [[-2.1, 6.24, 6.79], [-4.2, 5.03, 8.1], [-2.11, 1.09, 8.31], [-4.21, 0.05, 9.94], [-2.1, 3.64, 9.95], [-2.1, 5.99, 11.71], [-4.2, 2.51, 11.62], [-2.1, 1.21, 13.4], [-4.2, 4.85, 13.4], [-4.2, 0.0, 15.11], [-2.1, 3.64, 15.11], [-4.2, 2.43, 16.83], [-2.1, 6.07, 16.83], [-2.1, 1.21, 18.54], [-4.2, 4.85, 18.54], [-2.1, 3.64, 20.26], [0.0, 0.0, 20.26], [-4.2, 2.43, 21.98], [-2.1, 6.07, 21.98], [-4.2, 4.85, 23.69], [-2.1, 1.21, 23.69], [-2.06, 3.66, 25.35], [-4.21, 7.25, 25.36], [-2.09, 6.09, 27.17], [-4.21, 2.34, 27.2], [-4.25, 4.83, 29.6], [-2.18, 1.24, 28.74], [-1.96, 3.45, 30.24], [2.11, 6.24, 6.79], [0.0, 5.03, 8.1], [-6.31, 1.09, 8.31], [-0.0, 0.05, 9.94], [-6.3, 3.64, 9.95], [2.1, 5.99, 11.71], [0.0, 2.51, 11.62], [-6.3, 1.21, 13.4], [0.0, 4.85, 13.4], [0.0, 0.0, 15.11], [2.1, 3.64, 15.11], [0.0, 2.43, 16.83], [2.1, 6.07, 16.83], [-6.3, 1.21, 18.54], [0.0, 4.85, 18.54], [2.1, 3.64, 20.26], [-4.2, 0.0, 20.26], [0.0, 2.43, 21.98], [2.1, 6.07, 21.98], [0.0, 4.85, 23.69], [-6.3, 1.21, 23.69], [2.06, 3.68, 25.34], [-0.01, 7.26, 25.61], [2.08, 6.1, 27.18], [-0.0, 2.36, 27.06], [-0.01, 4.83, 28.72], [-6.22, 1.19, 28.76], [1.91, 3.38, 30.27], [-4.29, 0.37, 49.25], [-5.88, 1.26, 48.92], [-2.72, 6.16, 48.92], [-0.06, 0.96, 48.92], [-5.69, 2.79, 47.93], [-7.09, 0.37, 47.78], [-6.94, 1.95, 46.77], [-5.8, 4.3, 46.77], [-4.33, 2.14, 46.77], [-4.29, 0.37, 45.89], [-5.69, 2.8, 45.07], [-3.07, 6.06, 44.22], [0.03, 1.32, 44.23], [-5.63, 1.01, 44.22], [-7.09, 0.37, 43.29], [-4.29, 0.37, 43.01], [-4.11, 6.81, 42.08], [-7.21, 1.85, 42.08], [-1.55, 7.01, 42.08], [-5.69, 2.8, 41.24], [-7.09, 0.37, 40.38], [-4.47, 3.64, 39.55], [-5.57, 1.32, 39.55], [1.38, 3.44, 39.55], [-0.09, 2.8, 38.61], [-5.69, 2.8, 38.33], [-5.52, 4.38, 37.4], [-4.41, 1.85, 37.4], [-7.15, 2.16, 37.4], [-7.09, 0.37, 36.56], [-4.29, 0.36, 35.7], [-5.85, 1.21, 34.85], [-2.76, 6.16, 34.88], [-0.05, 1.04, 34.82], [-5.67, 2.8, 33.86], [-7.09, 0.34, 33.69], [-6.87, 1.89, 32.7], [-5.79, 4.32, 32.75], [-4.32, 2.18, 32.69], [-0.09, 2.76, 32.51], [-0.08, 2.79, 49.25], [-1.68, 3.68, 48.92], [-2.72, 1.3, 48.92], [-4.26, 3.39, 48.92], [-1.49, 5.22, 47.93], [-2.89, 2.79, 47.78], [-2.73, 4.37, 46.77], [-1.59, 6.72, 46.77], [-0.13, 4.56, 46.77], [-0.08, 2.79, 45.89], [-1.49, 5.22, 45.07], [-3.07, 1.21, 44.22], [-4.17, 3.74, 44.23], [-1.43, 3.44, 44.22], [-2.89, 2.8, 43.29], [-0.09, 2.8, 43.01], [-4.11, 1.96, 42.08], [-3.0, 4.28, 42.08], [-1.55, 2.16, 42.08], [-1.49, 5.22, 41.24], [-2.89, 2.8, 40.38], [-0.26, 6.06, 39.55], [-1.37, 3.74, 39.55], [-2.83, 5.86, 39.55], [-4.29, 5.22, 38.61], [-1.49, 5.22, 38.33], [-1.31, 6.81, 37.4], [-0.2, 4.28, 37.4], [-2.95, 4.58, 37.4], [-2.89, 2.79, 36.57], [-0.09, 2.79, 35.74], [-1.64, 3.64, 34.84], [-2.77, 1.29, 34.85], [-4.25, 3.42, 34.89], [-1.5, 5.23, 33.85], [-2.91, 2.8, 33.71], [-2.76, 4.36, 32.75], [-1.64, 6.71, 32.7], [-0.11, 4.61, 32.71], [-4.28, 5.3, 31.89], [-4.29, 5.22, 49.25], [2.52, 6.11, 48.92], [1.49, 3.73, 48.92], [-0.06, 5.82, 48.92], [-1.49, 0.37, 47.93], [1.32, 5.22, 47.78], [1.47, 6.8, 46.77], [-1.59, 1.87, 46.77], [-4.33, 6.99, 46.77], [-4.29, 5.22, 45.89], [-1.49, 0.37, 45.07], [1.14, 3.64, 44.22], [0.03, 6.17, 44.23], [2.78, 5.86, 44.22], [1.31, 5.22, 43.29], [-4.29, 5.22, 43.01], [0.09, 4.38, 42.08], [1.2, 6.7, 42.08], [-5.75, 4.58, 42.08], [-1.49, 0.37, 41.24], [1.31, 5.22, 40.38], [-0.26, 1.21, 39.55], [2.83, 6.17, 39.55], [-2.83, 1.01, 39.55], [-4.29, 0.37, 38.61], [-1.49, 0.37, 38.33], [-1.31, 1.96, 37.4], [-4.41, 6.7, 37.4], [1.26, 7.01, 37.4], [1.32, 5.23, 36.57], [-4.29, 5.23, 35.69], [2.54, 6.08, 34.88], [1.42, 3.7, 34.84], [-0.05, 5.86, 34.85], [-1.49, 0.35, 33.83], [1.33, 5.22, 33.7], [1.49, 6.75, 32.7], [-1.69, 1.85, 32.7], [-4.32, 7.01, 32.74], [-4.29, 0.36, 32.22]], "largest_force_eV_per_A": 0.107}, "notes_on_the_results": {"warnings": ["PbS's bare levels, and so the dipole, are those of its partly filled plane, and may be far from a real surface's. So may the line-up, where the crystals hardly bond.", "Spin–orbit coupling may close or invert PbS's gap, so its edges may be out by a few tenths of an eV.", "The comparison with measurements had no search of the whole zone, and took every spin–orbit shift from r²SCAN, so it doesn't test how the edges of PbS are found here."]}, "run_times": ["structure search with the learned potential PET-MAD and D3 (176 atoms): 597 s on 16 vCPUs (AMD EPYC).", "r²SCAN+rVV10 potentials and edges of a bulk crystal in our DFT code, 2 runs (2 to 10 atoms): 5 s each on 16 vCPUs (AMD EPYC).", "HSE06 band edges of a bulk crystal in our DFT code, 2 runs (2 to 10 atoms): 8 to 26 s each on 16 vCPUs (AMD EPYC, Intel Xeon).", "r²SCAN+rVV10 relaxation of a slab in our DFT code, 3 runs (56 to 176 atoms): 38 to 617 s each on 16 vCPUs (AMD EPYC, Intel Xeon).", "r²SCAN+rVV10 single point of a slab in our DFT code (176 atoms): 219 s on 60 vCPUs (Intel Xeon).", "r²SCAN+rVV10 single point of a slab in our DFT code, 2 runs (56 to 120 atoms): 66 to 84 s each on 16 vCPUs (AMD EPYC, Intel Xeon).", "HSE06 band edges of PbS, at listed points and over the zone, in our DFT code (2 atoms): 9 s on 16 vCPUs (AMD EPYC).", "HSE06 band edges of PbS over the zone, without and with spin–orbit coupling, each started from r²SCAN, in our DFT code (2 atoms): 54 s on 16 vCPUs (Intel Xeon).", "HSE06 band edges of ZnGeO₃, at listed points and over the zone, in our DFT code (10 atoms): 15 s on 16 vCPUs (AMD EPYC)."]}